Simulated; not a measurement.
{"formula": "LiH2F3", "space_group": "Pnma", "property": "phonon spectrum", "method": {"name": "harmonic phonons by finite displacements in r²SCAN+rVV10", "program": "The DFT code for the forces and phonopy 4.13 for the interpolation, with our own scripts for the force constants and sums", "known_error": "In our tests of r²SCAN on insulators without moments, the highest optical frequency at Γ, without any longitudinal shift, was typically 1.3% from the measured one (91 crystals) and the entropy at 298 K 1.2% (62), with nine in ten within about 6 and 4%, but one soft polar mode was 30% too low."}, "notes": ["The force constants are from frozen waves at 9 distinct wavevectors, on a superlattice that is at least 11 Å across.", "The LO–TO splitting is from Born charges and ε∞ found by perturbation theory with r²SCAN.", "The optical frequencies at Γ are without the shift of the longitudinal modes.", "The sums over the modes are given whether or not the crystal survives to each temperature, and leave out anharmonicity and thermal expansion.", "An instability between the calculated wavevectors could be missed, as could a weak one to a uniform strain.", "The Debye temperature is that of a Debye spectrum with the same mean frequency, and can lie far from the usual one, which rests on the sound waves.", "The dispersion's lines are in the reciprocal axes of the conventional cell, and run from Γ up to the wave that doubles the primitive cell. A point with * is interpolated, which is least sure for the lowest branches, and can make a real mode imaginary. At ζ = 0 the longitudinal modes have their shift for that direction.", "Wavevectors q are in the reciprocal axes of the conventional cell.", "The remaining notes are on the crystal's structure and ground state.", "The gap of a halide in r²SCAN+rVV10 is typically 25 to 35% too narrow, by our tests."], "caution": "Some of these results are doubtful; see the notes after them.", "values": {"has_imaginary_modes": null, "highest_frequency_cm-1": 2926, "optical_frequencies_at_gamma_cm-1": [42, 78, 98, 104, 119, 122, 136, 138, 141, 142, 142, 142, 149, 154, 155, 163, 184, 192, 192, 200, 219, 236, 236, 241, 272, 307, 308, 311, 316, 319, 320, 322, 324, 335, 336, 400, 421, 460, 467, 476, 484, 493, 506, 511, 551, 937, 940, 953, 955, 978, 994, 1022, 1024, 1027, 1033, 1033, 1063, 1138, 1143, 1213, 1220, 2327, 2369, 2440, 2563, 2715, 2810, 2856, 2860], "highest_longitudinal_frequency_at_gamma_cm-1": 2926, "frequencies_at_zone_boundary_cm-1": {"q = (0, 0, 1/2)": [30, 30, 51, 51, 102, 102, 112, 112, 121, 121, 139, 139, 141, 141, 145, 145, 156, 156, 162, 162, 186, 186, 211, 211, 233, 233, 269, 269, 313, 313, 320, 320, 323, 323, 333, 333, 335, 335, 432, 432, 467, 467, 489, 489, 512, 512, 542, 542, 938, 938, 954, 954, 992, 992, 1022, 1022, 1033, 1033, 1054, 1054, 1149, 1149, 1217, 1217, 2383, 2383, 2581, 2581, 2761, 2761, 2901, 2901], "q = (1/2, 0, 0)": [63, 63, 71, 71, 74, 74, 130, 130, 132, 132, 133, 133, 150, 150, 150, 150, 159, 159, 172, 172, 186, 186, 211, 211, 219, 219, 242, 242, 304, 304, 320, 320, 322, 322, 322, 322, 367, 367, 427, 427, 462, 462, 484, 484, 499, 499, 545, 545, 939, 939, 953, 953, 999, 999, 1020, 1020, 1022, 1022, 1034, 1034, 1190, 1190, 1219, 1219, 2346, 2346, 2534, 2534, 2862, 2862, 2874, 2874], "q = (1/2, 0, 1/2)": [67, 67, 71, 71, 107, 107, 109, 109, 132, 132, 133, 133, 148, 148, 155, 155, 155, 155, 161, 161, 197, 197, 207, 207, 210, 210, 251, 251, 305, 305, 321, 321, 322, 322, 325, 325, 382, 382, 388, 388, 463, 463, 477, 477, 532, 532, 536, 536, 940, 940, 953, 953, 1002, 1002, 1019, 1019, 1023, 1023, 1033, 1033, 1192, 1192, 1212, 1212, 2414, 2414, 2476, 2476, 2848, 2848, 2889, 2889], "q = (0, 1/2, 0)": [129, 129, 147, 147, 152, 152, 157, 157, 165, 165, 178, 178, 187, 187, 189, 189, 200, 200, 207, 207, 219, 219, 227, 227, 232, 232, 262, 262, 297, 297, 308, 308, 331, 331, 340, 340, 349, 349, 404, 404, 439, 439, 470, 470, 486, 486, 487, 487, 982, 982, 988, 988, 1045, 1045, 1046, 1046, 1132, 1132, 1133, 1133, 1153, 1153, 1156, 1156, 2326, 2326, 2339, 2339, 2664, 2664, 2706, 2706], "q = (1/2, 1/2, 1/2)": [130, 130, 130, 130, 146, 146, 146, 146, 171, 171, 171, 171, 181, 181, 181, 181, 216, 216, 216, 216, 230, 230, 230, 230, 246, 246, 246, 246, 300, 300, 300, 300, 335, 335, 335, 335, 378, 378, 378, 378, 457, 457, 457, 457, 485, 485, 485, 485, 981, 981, 981, 981, 1050, 1050, 1050, 1050, 1125, 1125, 1125, 1125, 1158, 1158, 1158, 1158, 2333, 2333, 2333, 2333, 2687, 2687, 2687, 2687], "q = (1/2, 1/2, 0)": [132, 132, 132, 132, 149, 149, 149, 149, 168, 168, 168, 168, 179, 179, 179, 179, 211, 211, 211, 211, 231, 231, 231, 231, 250, 250, 250, 250, 300, 300, 300, 300, 335, 335, 335, 335, 377, 377, 377, 377, 459, 459, 459, 459, 484, 484, 484, 484, 981, 981, 981, 981, 1050, 1050, 1050, 1050, 1126, 1126, 1126, 1126, 1158, 1158, 1158, 1158, 2333, 2333, 2333, 2333, 2687, 2687, 2687, 2687], "q = (0, 1/2, 1/2)": [135, 135, 138, 138, 147, 147, 161, 161, 165, 165, 167, 167, 184, 184, 195, 195, 207, 207, 211, 211, 216, 216, 228, 228, 234, 234, 260, 260, 290, 290, 307, 307, 331, 331, 340, 340, 350, 350, 416, 416, 442, 442, 460, 460, 482, 482, 494, 494, 982, 982, 987, 987, 1043, 1043, 1048, 1048, 1132, 1132, 1132, 1132, 1154, 1154, 1155, 1155, 2327, 2327, 2339, 2339, 2662, 2662, 2708, 2708]}, "dispersion_cm-1": {"(ζ, 0, 0)": {"ζ = 0": [0, 0, 0, 42, 78, 98, 104, 119, 122, 136, 138, 141, 142, 142, 142, 149, 154, 155, 163, 184, 192, 192, 200, 220, 236, 237, 241, 272, 307, 308, 313, 316, 319, 320, 322, 324, 336, 400, 421, 451, 460, 467, 479, 484, 506, 511, 527, 551, 937, 940, 953, 955, 978, 994, 1022, 1023, 1027, 1033, 1033, 1063, 1138, 1212, 1213, 1220, 2327, 2369, 2440, 2715, 2789, 2810, 2856, 2921], "ζ = 1/4*": [33, 35, 53, 71, 86, 94, 100, 117, 125, 127, 137, 139, 141, 145, 154, 156, 160, 162, 163, 184, 187, 190, 199, 219, 224, 233, 238, 260, 305, 307, 314, 320, 321, 321, 322, 323, 341, 402, 415, 443, 459, 462, 478, 488, 498, 510, 534, 550, 938, 940, 953, 954, 984, 998, 1022, 1023, 1024, 1034, 1034, 1040, 1162, 1205, 1214, 1222, 2332, 2360, 2466, 2634, 2828, 2837, 2862, 2908], "ζ = 1/2": [63, 63, 71, 71, 74, 74, 130, 130, 132, 132, 133, 133, 150, 150, 150, 150, 159, 159, 172, 172, 186, 186, 211, 211, 219, 219, 242, 242, 304, 304, 320, 320, 322, 322, 322, 322, 367, 367, 427, 427, 462, 462, 484, 484, 499, 499, 545, 545, 939, 939, 953, 953, 999, 999, 1020, 1020, 1022, 1022, 1034, 1034, 1190, 1190, 1219, 1219, 2346, 2346, 2534, 2534, 2862, 2862, 2874, 2874]}, "(0, ζ, 0)": {"ζ = 0": [0, 0, 0, 42, 78, 98, 104, 119, 122, 136, 138, 142, 142, 142, 146, 149, 154, 155, 163, 184, 192, 192, 200, 219, 236, 236, 241, 272, 307, 308, 311, 316, 319, 320, 324, 335, 336, 400, 421, 433, 460, 467, 476, 484, 493, 506, 511, 551, 940, 953, 955, 957, 978, 994, 1022, 1027, 1033, 1033, 1063, 1120, 1138, 1143, 1213, 1220, 2327, 2369, 2440, 2563, 2715, 2810, 2856, 2860], "ζ = 1/4*": [66, 82, 103, 130, 130, 130, 142, 148, 152, 156, 157, 166, 175, 175, 176, 182, 183, 187, 193, 196, 199, 203, 212, 215, 223, 228, 232, 266, 302, 304, 309, 311, 327, 333, 334, 336, 376, 384, 388, 431, 450, 456, 460, 466, 478, 484, 490, 514, 972, 979, 1000, 1000, 1002, 1005, 1011, 1035, 1081, 1091, 1092, 1133, 1138, 1139, 1190, 1194, 2317, 2341, 2382, 2458, 2680, 2747, 2750, 2776], "ζ = 1/2": [129, 129, 147, 147, 152, 152, 157, 157, 165, 165, 178, 178, 187, 187, 189, 189, 200, 200, 207, 207, 219, 219, 227, 227, 232, 232, 262, 262, 297, 297, 308, 308, 331, 331, 340, 340, 349, 349, 404, 404, 439, 439, 470, 470, 486, 486, 487, 487, 982, 982, 988, 988, 1045, 1045, 1046, 1046, 1132, 1132, 1133, 1133, 1153, 1153, 1156, 1156, 2326, 2326, 2339, 2339, 2664, 2664, 2706, 2706]}, "(0, 0, ζ)": {"ζ = 0": [0, 0, 0, 42, 78, 98, 104, 119, 122, 136, 138, 141, 142, 142, 142, 149, 154, 155, 163, 184, 192, 192, 200, 219, 236, 236, 241, 274, 307, 311, 316, 319, 320, 322, 324, 335, 336, 375, 421, 443, 460, 476, 484, 493, 496, 511, 537, 551, 937, 940, 953, 955, 978, 1022, 1023, 1024, 1027, 1033, 1033, 1063, 1143, 1157, 1213, 1220, 2327, 2440, 2563, 2611, 2715, 2810, 2860, 2926], "ζ = 1/4*": [16, 28, 39, 50, 78, 99, 104, 120, 122, 136, 137, 139, 140, 143, 144, 149, 154, 159, 163, 171, 182, 196, 205, 213, 230, 238, 256, 273, 309, 316, 317, 319, 320, 322, 324, 334, 335, 361, 425, 440, 462, 474, 487, 491, 502, 513, 538, 548, 937, 940, 953, 954, 981, 1008, 1022, 1023, 1033, 1033, 1042, 1060, 1144, 1154, 1214, 1219, 2343, 2423, 2567, 2600, 2730, 2792, 2876, 2919], "ζ = 1/2": [30, 30, 51, 51, 102, 102, 112, 112, 121, 121, 139, 139, 141, 141, 145, 145, 156, 156, 162, 162, 186, 186, 211, 211, 233, 233, 269, 269, 313, 313, 320, 320, 323, 323, 333, 333, 335, 335, 432, 432, 467, 467, 489, 489, 512, 512, 542, 542, 938, 938, 954, 954, 992, 992, 1022, 1022, 1033, 1033, 1054, 1054, 1149, 1149, 1217, 1217, 2383, 2383, 2581, 2581, 2761, 2761, 2901, 2901]}}, "density_of_states": {"bin_width_cm-1": 200, "percent_of_modes": [27, 26, 13, 0, 6, 15, 1, 0, 0, 0, 0, 4, 2, 4, 2]}, "mean_frequency_cm-1": 699, "mean_frequency_by_element_cm-1": {"Li": 353, "H": 1502, "F": 279}, "debye_temperature_of_the_mean_frequency_K": 1341, "widest_gap_cm-1": 1094, "branch_groups": [{"branches": 28, "range_cm-1": [0, 274], "kinetic_energy_percent": {"F": 93}}, {"branches": 20, "range_cm-1": [290, 551], "kinetic_energy_percent": {"Li": 54, "F": 44}}, {"branches": 16, "range_cm-1": [937, 1222], "kinetic_energy_percent": {"H": 96}}, {"branches": 8, "range_cm-1": [2316, 2926], "kinetic_energy_percent": {"H": 94}}], "zero_point_energy_meV_per_atom": 130.0, "vibrational_free_energy_meV_per_atom": {"50 K": 130, "100 K": 129, "200 K": 121, "298 K": 107, "600 K": 37, "1000 K": -104}, "vibrational_entropy_J_per_K_mol_atoms": {"50 K": 0.8, "100 K": 3.9, "200 K": 10.6, "298 K": 16.1, "600 K": 28.3, "1000 K": 38.9}, "isochoric_heat_capacity_J_per_K_mol_atoms": {"50 K": 2.2, "100 K": 6.9, "200 K": 12.4, "298 K": 15.2, "600 K": 19.5, "1000 K": 22.0}, "isochoric_specific_heat_at_298_K_J_per_g_K": 1.38, "mean_on_site_force_constant_N_per_m": {"Li": 58, "H": 168, "F": 192}, "rms_displacement_along_one_axis_at_298_K_Å": null, "rms_displacement_along_one_axis_at_0_K_Å": null, "rms_displacement_by_axis_at_298_K_Å": null}, "structure": {"cell": {"a": 7.19, "b": 2.957, "c": 8.978}, "sites": [["Li", "4c", 0.1288, 0.25, 0.2304], ["H", "4c", 0.0925, 0.25, 0.6137], ["H", "4c", 0.3325, 0.25, 0.459], ["F", "4c", 0.2807, 0.25, 0.6019], ["F", "4c", 0.3704, 0.25, 0.3509], ["F", "4c", 0.4549, 0.25, 0.8685]], "relaxed_in": "r²SCAN+rVV10", "starting_structure": "a guess, made by putting other elements into another crystal's structure, and relaxing or resizing it with learned potentials"}, "ground_state": {"method": "r²SCAN+rVV10", "program": "dft", "energy_above_hull_meV_per_atom": 0, "magnetic_order": "none"}, "notes_on_the_results": {"notes": ["The zone's boundary is listed only where a wave doubles the cell. The softest mode there has 87% of its kinetic energy on F and 11% on Li, and moves the atoms mostly along b.", "A mode at Γ or on the zone's boundary is too soft, beside the calculation's noise, to be sure of its frequency or that it's real, so the displacements are unsettled and may be far off, and the sums at 50 to 200 K are less sure than the rest."]}, "run_times": {"this_property": ["r²SCAN+rVV10 single point (24 atoms, 48 k-points): 10 s on 4 vCPUs (Intel Xeon).", "r²SCAN+rVV10 single point, 134 runs: from 4 s (24 atoms, 48 k-points) to 24 s (96 atoms, 12 k-points) on 16 vCPUs, summing to 25 min.", "r²SCAN DFPT permittivity and Born charges with their ground state (24 atoms, 60 k-points, further k-points of its own for the field's response): 9 s on 16 vCPUs (Intel Xeon).", "phonopy, phonon spectrum and thermal properties from given force constants (24 atoms): 14 s on 4 vCPUs (Intel Xeon).", "phonopy, phonon density of states from given force constants (24 atoms): 7 s on 4 vCPUs (Intel Xeon).", "phonopy, phonon dispersion from given force constants (24 atoms): 2 s on 4 vCPUs (Intel Xeon).", "Together these used 6.8 vCPU-hours."]}}